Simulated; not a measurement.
{"material": "Fm-3m Rb₂S(111) on Pmc2₁ AlInN₂(010) [wurtzite (10-10)]", "family": "junctions of semiconductors and insulators", "design": {"substrate": "AlInN2", "film": "Rb2S", "fit": 1}, "method": "One abrupt interface between two stoichiometric slabs in vacuum, at 0 K, with the film strained to the substrate. Indices are on the axes of each space group's standard setting. Each crystal was relaxed beforehand in r²SCAN+rVV10 in VASP. The learned potential PET-MAD ranked its faces and endings, and with D3 chose the arrangement, and but for magnetic metals and some other magnets set the film's thinning and inner displacements and each slab's far face, which DFT holds as they are. r²SCAN+rVV10 in our DFT code (PAW, 480 eV, dipole correction) relaxed up to 6 Å on each side of the interface, and the same atoms of each slab alone, for up to three pairs of endings. The values are those of the pair with the highest work of separation less the cost of its two cuts, which is the potential's less what the bare slabs gain in DFT. Band edges are those of the unstrained bulk crystals in HSE06, plus any spin–orbit shift from r²SCAN in VASP, lined up by the atoms' potentials in each slab's middle, and followed to the interface along any field there.", "check_against_measurements": {"summary": "The valence offsets were compared with published measurements on 103 pairs, whatever face was measured, and the conduction offsets on 40, many of them derived from measured gaps. They were 0.91 and 0.93 eV off (root mean square). Half of the valence offsets were within 0.38 eV, but 19 missed by over 1 eV, and the worst by 3.9 eV. Sorted afterwards, those with a face that is said to be made neutral by a partly filled plane, or with a warning of a field, did no better than predicting no change, and those with a gap of over 6 eV were about 1.2 eV off. The work and the dipole are unchecked. About a fifth of the library was added after this comparison: most of its magnets, ordered alloys and semimetals, every crystal of over 24 atoms, and those with Pr, Nd or a noble gas.", "properties": {"valence offset": {"bar": "missed, with a mean error in a change of 0.92 eV, against a bar of 0.35 and 1.76 for predicting no change", "least_change_taken_as_resolved": "0.95 eV"}, "conduction offset": {"bar": "missed, with a mean error in a change of 0.70 eV, against a bar of 0.35 and 1.42 for predicting no change", "least_change_taken_as_resolved": "0.95 eV"}}}, "known_limit": "Our DFT code often warns that a k-mesh, which is shifted off Γ, lacks the crystal's symmetry. For 107 bulk crystals with that warning, the HSE06 gaps were within 0.1 eV of VASP's. Its effect on the slabs is untested.", "warnings": ["Under this face, AlInN₂'s ordered cell has planes with unlike shares of In and Al, where a random alloy's are alike. So its bare levels and the values belong to this ordering and ending, and needn't be the alloy's.", "AlInN₂ is a small ordered cell, which stands for a crystal whose mixed atoms are usually disordered. Its gap and band edges may differ from a random one's by a few tenths of an eV.", "Nothing tests how far the two crystals would react in time, or whether this interface could be grown. Other faces, endings or oxygen contents can give very different values."], "caution": "Some of these results are doubtful; see the notes after them.", "substrate": {"formula": "AlInN2", "space_group": "Pmc2_1", "lattice_lengths_A": [3.288, 5.762, 5.368], "face": "(010)", "cells_in_the_ending": 1, "outer_planes_before_relaxing": "InN, AlN at 1.0 Å, AlN at 2.7 Å", "on_the_relaxed_bare_face": "each element's outermost atom lies at a depth of 0.0 Å for N, 0.1 Å for In and 0.8 Å for Al", "hse06_gap_eV": 2.51, "r2scan_rvv10_gap_without_spin_orbit_coupling_eV": 1.75, "spin_orbit_coupling_included": true, "bare_ionisation_energy_eV": 6.04, "bare_electron_affinity_eV": 3.53}, "film": {"formula": "Rb2S", "space_group": "Fm-3m", "lattice_lengths_A": [7.717, 7.717, 7.717], "face": "(111)", "cells_in_the_ending": 1, "outer_planes_before_relaxing": "Rb, S at 1.1 Å, Rb at 2.2 Å", "on_the_relaxed_bare_face": "each element's outermost atom lies at a depth of 0.0 Å for Rb and 1.1 Å for S", "note": "The lattice lengths are the unstrained crystal's, and the bare levels the strained film's.", "hse06_gap_eV": 2.96, "r2scan_rvv10_gap_without_spin_orbit_coupling_eV": 2.27, "spin_orbit_coupling_included": true, "bare_ionisation_energy_eV": 3.53, "bare_electron_affinity_eV": 0.57}, "fit": "2 cells of Rb₂S(111) on 3 of AlInN₂(010), with [10-1] along [001], in 53.0 Å² and 126 atoms; the film is strained by +4.4% and −1.6% in the plane and −1.1% along its normal", "values": {"valence_offset_eV": 1.05, "conduction_offset_eV": 1.5, "work_of_separation_J_per_m2": 0.7, "shortest_distance_across_A": 2.53, "interface_dipole_eV": -1.46, "alignment": "staggered (type II), with the lower conduction edge in AlInN₂ and the higher valence edge in Rb₂S"}, "standard_errors": {}, "definitions": {"valence_offset_eV": "The film's valence edge less the substrate's.", "conduction_offset_eV": "The film's conduction edge less the substrate's.", "work_of_separation_J_per_m2": "The energy to part the interface into two relaxed slabs, with the film still strained.", "shortest_distance_across_A": "The shortest distance between an atom of the substrate and one of the film.", "interface_dipole_eV": "How far joining raises the film's levels against the substrate's, from where a common vacuum level puts them."}, "search": ["the learned potential PET-MAD, with D3's dispersion, relaxed 32 placings, and has a work of separation of 0.76 J/m² for this one", "AlInN₂ ends, before relaxing and in one cell of its face, in InN, AlN at 1.0 Å, AlN at 2.7 Å", "Rb₂S ends, before relaxing and in one cell of its face, in Rb, S at 1.1 Å, Rb at 2.2 Å", "AlInN₂'s indices are on its ordered cell's axes, and its (010) is the (10-10) face of its parent wurtzite"], "other_endings": [], "bonding": "shortest distance across 2.53 Å (S–In, the film's atom first); contacts within 1.17 times their covalent radii and 0.7 Å of both atoms' shortest: S–In 1.9 per nm² at 2.53 Å, Rb–N 9.4 per nm² at 2.96–3.15 Å, Rb–Al 5.7 per nm² at 3.23–3.76 Å, Rb–In 7.6 per nm² at 3.54–3.82 Å", "structure": {"cell_A": [[0.0, 5.368, 0.0], [-9.864, 0.0, 0.0], [0.0, 0.0, 57.6]], "symbols": "In N Al N N Al N In In N Al N N Al N In In N Al N N Al N In In N Al N N Al N In In N Al N N Al N In In N Al N N Al N In In N Al N N Al N In In N Al N N Al N In In N Al N N Al N In In N Al N N Al N In In N Al N N Al N In In N Al N N Al N In Rb S Rb Rb S Rb Rb S Rb Rb S Rb Rb S Rb Rb S Rb Rb S Rb Rb S Rb Rb S Rb Rb S Rb", "substrate_atoms": 96, "positions_from_the_learned_potential_A": [[-6.58, 5.17, 7.37], [-6.58, 3.13, 7.21], [-4.93, 2.66, 7.99], [-4.93, 0.78, 8.23], [-4.93, 3.48, 9.76], [-4.93, 5.35, 9.97], [-6.58, 0.51, 10.79], [-6.58, 2.69, 10.85], [-6.58, 5.36, 12.88], [-6.58, 3.18, 12.96], [-4.93, 2.67, 13.83], [-4.93, 0.8, 13.98], [-4.93, 3.48, 15.52], [-4.93, 5.36, 15.68], [-6.58, 0.5, 16.54], [-6.58, 2.68, 16.62], [-6.58, 5.36, 18.65], [-6.58, 3.18, 18.73], [-4.93, 2.67, 19.59], [-4.93, 0.8, 19.74], [-4.93, 3.48, 21.29], [-4.93, 5.36, 21.44], [-6.58, 0.5, 22.3], [-6.58, 2.68, 22.38], [-6.58, 0.0, 24.4], [-6.59, 3.19, 24.5], [-4.93, 2.67, 25.27], [-4.93, 0.79, 25.49], [-4.93, 3.44, 27.04], [-4.93, 5.33, 27.21], [-6.58, 0.39, 28.06], [-6.6, 2.43, 27.81], [-3.29, 5.17, 7.37], [-3.29, 3.13, 7.21], [-1.64, 2.66, 7.99], [-1.65, 0.78, 8.23], [-1.65, 3.48, 9.76], [-1.64, 5.35, 9.97], [-3.29, 0.51, 10.79], [-3.29, 2.69, 10.85], [-3.29, 5.36, 12.88], [-3.29, 3.18, 12.96], [-1.64, 2.67, 13.83], [-1.64, 0.8, 13.98], [-1.64, 3.48, 15.52], [-1.64, 5.36, 15.68], [-3.29, 0.5, 16.54], [-3.29, 2.68, 16.62], [-3.29, 5.36, 18.65], [-3.29, 3.18, 18.73], [-1.64, 2.67, 19.59], [-1.64, 0.8, 19.74], [-1.64, 3.48, 21.29], [-1.64, 5.36, 21.44], [-3.29, 0.5, 22.3], [-3.29, 2.68, 22.38], [-3.27, 0.0, 24.4], [-3.27, 3.19, 24.49], [-1.59, 2.67, 25.33], [-1.65, 0.79, 25.51], [-1.6, 3.46, 27.06], [-1.59, 5.35, 27.26], [-3.28, 0.4, 28.09], [-3.25, 2.43, 27.77], [-0.0, 5.17, 7.37], [-0.0, 3.13, 7.21], [-8.22, 2.66, 7.99], [-8.22, 0.78, 8.23], [-8.22, 3.48, 9.76], [-8.22, 5.35, 9.97], [-0.0, 0.51, 10.79], [-0.0, 2.69, 10.85], [0.0, 5.36, 12.88], [0.0, 3.18, 12.96], [-8.22, 2.67, 13.83], [-8.22, 0.8, 13.98], [-8.22, 3.48, 15.52], [-8.22, 5.36, 15.68], [0.0, 0.5, 16.54], [0.0, 2.68, 16.62], [0.0, 5.36, 18.65], [0.0, 3.18, 18.73], [-8.22, 2.67, 19.59], [-8.22, 0.8, 19.74], [-8.22, 3.48, 21.29], [-8.22, 5.36, 21.44], [0.0, 0.5, 22.3], [0.0, 2.68, 22.38], [-0.0, 0.01, 24.4], [-9.86, 3.2, 24.47], [-8.26, 2.66, 25.33], [-8.22, 0.78, 25.49], [-8.27, 3.45, 27.07], [-8.27, 5.34, 27.22], [-9.85, 0.53, 28.07], [-0.02, 2.66, 28.29], [-8.69, 0.63, 50.39], [-7.05, 3.32, 49.27], [-0.44, 3.31, 48.15], [-7.09, 3.31, 45.92], [-0.49, 3.31, 44.83], [-8.69, 0.63, 43.74], [-0.52, 3.31, 41.51], [-8.71, 0.63, 40.42], [-7.05, 3.31, 39.34], [-8.74, 0.63, 37.11], [-7.07, 3.31, 36.02], [-1.0, 3.25, 34.47], [-7.3, 3.63, 32.94], [-0.12, 3.18, 30.79], [-8.17, 0.52, 30.51], [-3.75, 3.31, 50.39], [-2.11, 0.63, 49.27], [-5.37, 0.63, 48.15], [-2.16, 0.63, 45.92], [-5.42, 0.63, 44.83], [-3.76, 3.31, 43.74], [-5.45, 0.63, 41.51], [-3.78, 3.31, 40.42], [-2.12, 0.63, 39.34], [-3.81, 3.31, 37.11], [-2.14, 0.63, 36.02], [-5.24, 0.71, 34.89], [-1.97, 0.6, 30.85], [-5.27, 1.6, 31.82], [-4.86, 4.39, 30.29]], "relaxed_positions_A": [[-6.58, 5.17, 7.37], [-6.58, 3.13, 7.21], [-4.93, 2.66, 7.99], [-4.93, 0.78, 8.23], [-4.93, 3.48, 9.76], [-4.93, 5.35, 9.97], [-6.58, 0.51, 10.79], [-6.58, 2.69, 10.85], [-6.58, 5.36, 12.88], [-6.58, 3.18, 12.96], [-4.93, 2.67, 13.83], [-4.93, 0.8, 13.98], [-4.93, 3.48, 15.52], [-4.93, 5.36, 15.68], [-6.58, 0.5, 16.54], [-6.58, 2.68, 16.62], [-6.58, 5.36, 18.65], [-6.58, 3.18, 18.73], [-4.93, 2.67, 19.59], [-4.93, 0.8, 19.74], [-4.93, 3.48, 21.29], [-4.93, 5.36, 21.44], [-6.58, 0.5, 22.3], [-6.58, 2.68, 22.38], [-6.58, -0.0, 24.41], [-6.59, 3.18, 24.5], [-4.93, 2.66, 25.29], [-4.93, 0.79, 25.5], [-4.93, 3.44, 27.04], [-4.93, 5.33, 27.21], [-6.58, 0.4, 28.05], [-6.6, 2.46, 27.87], [-3.29, 5.17, 7.37], [-3.29, 3.13, 7.21], [-1.64, 2.66, 7.99], [-1.65, 0.78, 8.23], [-1.65, 3.48, 9.76], [-1.64, 5.35, 9.97], [-3.29, 0.51, 10.79], [-3.29, 2.69, 10.85], [-3.29, 5.36, 12.88], [-3.29, 3.18, 12.96], [-1.64, 2.67, 13.83], [-1.64, 0.8, 13.98], [-1.64, 3.48, 15.52], [-1.64, 5.36, 15.68], [-3.29, 0.5, 16.54], [-3.29, 2.68, 16.62], [-3.29, 5.36, 18.65], [-3.29, 3.18, 18.73], [-1.64, 2.67, 19.59], [-1.64, 0.8, 19.74], [-1.64, 3.48, 21.29], [-1.64, 5.36, 21.44], [-3.29, 0.5, 22.3], [-3.29, 2.68, 22.38], [-3.27, -0.0, 24.41], [-3.27, 3.18, 24.49], [-1.6, 2.66, 25.34], [-1.65, 0.79, 25.51], [-1.6, 3.47, 27.06], [-1.59, 5.35, 27.27], [-3.29, 0.41, 28.09], [-3.25, 2.45, 27.83], [-0.0, 5.17, 7.37], [-0.0, 3.13, 7.21], [-8.22, 2.66, 7.99], [-8.22, 0.78, 8.23], [-8.22, 3.48, 9.76], [-8.22, 5.35, 9.97], [-0.0, 0.51, 10.79], [-0.0, 2.69, 10.85], [0.0, 5.36, 12.88], [0.0, 3.18, 12.96], [-8.22, 2.67, 13.83], [-8.22, 0.8, 13.98], [-8.22, 3.48, 15.52], [-8.22, 5.36, 15.68], [0.0, 0.5, 16.54], [0.0, 2.68, 16.62], [0.0, 5.36, 18.65], [0.0, 3.18, 18.73], [-8.22, 2.67, 19.59], [-8.22, 0.8, 19.74], [-8.22, 3.48, 21.29], [-8.22, 5.36, 21.44], [0.0, 0.5, 22.3], [0.0, 2.68, 22.38], [-0.01, 0.01, 24.41], [-9.86, 3.2, 24.47], [-8.26, 2.66, 25.35], [-8.22, 0.78, 25.49], [-8.26, 3.45, 27.07], [-8.27, 5.35, 27.23], [-9.85, 0.53, 28.07], [-0.02, 2.66, 28.3], [-8.7, 0.67, 50.4], [-7.06, 3.35, 49.28], [-0.46, 3.35, 48.16], [-7.11, 3.35, 45.93], [-0.51, 3.35, 44.84], [-8.71, 0.66, 43.76], [-0.54, 3.35, 41.52], [-8.73, 0.67, 40.44], [-7.07, 3.35, 39.35], [-8.76, 0.66, 37.12], [-7.09, 3.35, 36.03], [-0.9, 3.31, 34.64], [-7.32, 3.68, 32.97], [-0.14, 3.2, 30.77], [-8.19, 0.53, 30.53], [-3.77, 3.35, 50.4], [-2.13, 0.67, 49.28], [-5.39, 0.67, 48.16], [-2.18, 0.66, 45.93], [-5.44, 0.67, 44.84], [-3.78, 3.35, 43.76], [-5.47, 0.66, 41.52], [-3.8, 3.35, 40.44], [-2.13, 0.66, 39.35], [-3.82, 3.35, 37.12], [-2.15, 0.67, 36.03], [-5.24, 0.76, 34.91], [-2.01, 0.63, 30.96], [-5.31, 1.65, 31.79], [-4.84, 4.42, 30.31]], "largest_force_eV_per_A": 0.064}, "notes_on_the_results": {"warnings": ["The joined cell has rearranged, moving an atom of Rb in Rb₂S by 1.8 Å, and another search could end elsewhere."]}, "run_times": ["structure search with the learned potential PET-MAD and D3 (126 atoms): 282 s on 16 vCPUs (AMD EPYC).", "r²SCAN+rVV10 potentials and edges of a bulk crystal in our DFT code, 2 runs (3 to 8 atoms): 4 to 5 s each on 16 vCPUs (AMD EPYC).", "HSE06 band edges of a bulk crystal in our DFT code, 2 runs (3 to 8 atoms): 5 to 9 s each on 16 vCPUs (AMD EPYC).", "r²SCAN+rVV10 relaxation of a slab in our DFT code, 3 runs (30 to 126 atoms): 112 to 216 s each on 16 vCPUs (Intel Xeon).", "r²SCAN+rVV10 single point of a slab in our DFT code, 3 runs (30 to 126 atoms): 17 to 53 s each on 16 vCPUs (AMD EPYC)."]}